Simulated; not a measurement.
{"formula": "BiPaO4", "space_group": "I4_1/amd", "property": "elastic stiffness", "method": {"name": "r²SCAN, from the stresses under strains of about 1% with the atoms relaxed, at 0 K", "program": "dft", "known_error": "In our tests of r²SCAN on semiconductors and insulators without moments, the bulk modulus was typically 6% from the measured one (167 crystals), and the shear modulus 4%, mostly too high (57), but no tested crystal had Pa."}, "notes": ["The constants are the independent ones, in Voigt's notation, with x along a and y in the plane of a and b.", "The first three moduli are a polycrystal's, as Hill's means of Reuss's and Voigt's bounds, and they give the sound speeds and the Debye temperature. The hydrostatic bulk modulus is a single crystal's, in the limit of zero pressure. The minimum conductivity is Cahill's estimate of what vibrations alone would carry in the same solid fully disordered, at high temperature, and isn't the crystal's.", "An elastically stable crystal can still have unstable vibrations.", "The values leave out spin–orbit coupling.", "The remaining notes are on the crystal's structure and ground state.", "Few compounds of Pa have been made, so a missing competing phase is likelier than usual.", "Where empty 5f levels set the gap, that in r²SCAN can be far narrower than a hybrid functional's, and we haven't tested it against measurement.", "With spin–orbit coupling a gap in r²SCAN is usually too narrow, so it needn't be nearer the real one than the gap without."], "caution": "The crystal's structure or ground state is in some doubt; see the notes after the results.", "values": {"bulk_modulus_GPa": 196, "shear_modulus_GPa": 63.9, "young_modulus_GPa": 173, "poisson_ratio": 0.35, "elastically_stable": true, "elastic_constants_GPa": {"C11": 339, "C12": 126, "C13": 116, "C33": 372, "C44": 48.2, "C66": 32.7}, "density_g_per_cm3": 10.2, "hydrostatic_bulk_modulus_GPa": 196, "bulk_modulus_bounds_GPa": [196, 196], "shear_modulus_bounds_GPa": [55.9, 72.0], "universal_anisotropy_index": 1.4, "bulk_over_shear_modulus": 3.06, "young_moduli_along_x_y_z_GPa": [276, 276, 315], "linear_compressibilities_along_x_y_z_per_TPa": [1.76, 1.76, 1.59], "longitudinal_sound_speed_km_per_s": 5.25, "transverse_sound_speed_km_per_s": 2.5, "mean_sound_speed_km_per_s": 2.81, "debye_temperature_K": 351, "minimum_lattice_thermal_conductivity_W_per_m_K": 1.0}, "structure": {"origin_choice": 2, "cell": {"a": 5.496, "c": 10.854}, "sites": [["Bi", "4a", 0, 0.75, 0.125], ["Pa", "4b", 0, 0.25, 0.375], ["O", "16f", 0.2696, 0, 0]], "relaxed_in": "r²SCAN", "starting_structure": "a guess, made by putting other elements into another crystal's structure, and relaxing or resizing it with learned potentials"}, "ground_state": {"method": "r²SCAN", "program": "dft", "energy_above_hull_meV_per_atom": 17, "magnetic_order": "none"}, "notes_on_the_results": {"notes": ["The remaining notes are on the crystal's structure and ground state.", "The crystal lies 17 meV per atom above another structure of this formula, one from our own calculations in space group R-3m."]}, "run_times": {"this_property": ["r²SCAN relaxation in a fixed cell for the elastic constants, 4 runs (12 atoms, 147 k-points): from 11 s (4 steps) to 24 s (5 steps) on 16 vCPUs, summing to 71 s.", "r²SCAN relaxation in a fixed cell for the elastic constants (12 atoms, 147 k-points, 1 step): 12 s on 4 vCPUs (Intel Xeon).", "Together these used 20 vCPU-minutes."]}}